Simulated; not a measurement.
{"formula": "Ag2MgZr2F14", "space_group": "C2/m", "property": "band gap", "method": {"name": "HSE06, without phonons or spin–orbit coupling", "program": "dft", "known_error": "We have no test on such magnets, and in our tests on 44 magnetic insulators of 3d metals HSE06 missed the measured gap by 0.7 eV on average."}, "notes": ["Whether the gap is direct is judged in the zone of the magnetic cell, which is twice as large as the crystal's primitive cell and folds its bands.", "The remaining notes are on the crystal's structure and ground state.", "r²SCAN can choose the wrong magnetic order, or give one to a crystal that really has none."], "structure": {"cell": {"a": 8.971, "b": 6.626, "c": 9.157, "beta": 91.02}, "sites": [["Ag", "4i", 0.1921, 0, 0.3872], ["Mg", "2a", 0, 0, 0], ["Zr", "4i", 0.3899, 0, 0.7965], ["F", "2b", 0, 0.5, 0], ["F", "2c", 0, 0, 0.5], ["F", "4i", 0.1892, 0, 0.8889], ["F", "4i", 0.4026, 0, 0.2863], ["F", "8j", 0.0848, 0.2019, 0.1396], ["F", "8j", 0.1855, 0.3198, 0.3779]], "relaxed_in": "r²SCAN", "starting_structure": "a guess, made by putting other elements into another crystal's structure, and relaxing or resizing it with learned potentials"}, "values": {"band_gap_eV": 2.99, "gap_type": "indirect", "least_direct_gap_eV": 3.06, "sizes_of_the_largest_moments_within_atomic_spheres_μB": {"Ag": 0.61}}, "ground_state": {"method": "r²SCAN", "program": "dft", "energy_above_hull_meV_per_atom": 3, "band_gap_eV": 1.12, "magnetic_order": "antiferromagnetic"}, "run_times": {"this_property": ["HSE06 single point with band energies (38 atoms, 16 k-points, bands at 5 k-points, spin-polarised): 78 s on 32 vCPUs (AMD EPYC)."]}}